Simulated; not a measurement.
{"series": "Ta in place of Fe at the dislocations of Fe", "what_changes": "the dislocation", "about": "These values are gathered from the members' own records, and the series may have further members that aren't given here. A pair of members is compared in the methods that have both. The methods disagree on it if two put it in opposite orders, each by more than any stated margin, and it's otherwise too close to tell if one is within that margin. Signs are counted likewise. A percentage is null where the mean size is within the margin. Agreement between methods doesn't show that they're right.", "quantities": [{"quantity": "the binding energy at the best place found, in eV (positive for attraction)", "methods_and_checks": ["Plane-wave PAW DFT, on periodic arrays of dislocations 1 to 4 nm apart. PBEsol relaxed the structures, or RPBE those of Fe, Co and Ni, and the other methods are single points. This kind of calculation narrowly missed its check against measurements. r²SCAN gave 9 of 13 bindings within a factor of 1.5 (median error 18%), while H in Al, N in Fe, O in Ta and Ag in Al were 36 to 70% too weak. Differences between like cases had 13 of 16 signs right, but a median error of 53%, where 50% was allowed. That covers only the hosts Al, Fe, Ni, Cu, Ag, Ta and W."], "members": [{"member": "1/2⟨111⟩ edge dislocation", "note": "Its record lists doubts.", "RPBE": 0.47, "r²SCAN": 0.42}, {"member": "1/2⟨111⟩ screw dislocation", "note": "Its record lists doubts.", "RPBE": 0.07, "r²SCAN": 0.01}], "agreement": {"margin": 0.03, "r²SCAN against RPBE": {"on_each_member's_sign": {"agree": 1, "disagree": 0, "too_close_to_tell": 1}, "on_each_pair's_order": {"agree": 1, "disagree": 0}, "mean_difference": -0.055, "mean_absolute_difference_as_percent_of_the_mean_size": 20.4, "mean_absolute_difference_in_changes_between_members_as_percent_of_their_mean_size": 2.5}}}]}